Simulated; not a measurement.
{"series": "Single impacts of H at 5 eV on a monolayer of WS₂, along the normal", "what_changes": "the aim", "about": "These values are gathered from the members' own records, and the series may have further members that aren't given here. A pair of members is compared in the methods that have both. The methods disagree on it if two put it in opposite orders, each by more than any stated margin, and it's otherwise too close to tell if one is within that margin. Signs are counted likewise. A percentage is null where the mean size is within the margin. Agreement between methods doesn't show that they're right.", "quantities": [{"quantity": "the share of its energy that the projectile takes away, in %", "methods_and_checks": ["Each value is from one trajectory of a neutral atom into a slab at rest, by Born–Oppenheimer dynamics in VASP in the functional that is named. It hasn't been checked against measurements. The periodic cells are small, which can change what leaves and the damage. Such cells were tested against much larger ones with Ar, on a learned potential. Where either cell lost an atom off its top, both lost as many in about 70%. The counts of broken bonds differed by 28% of their mean. Bonds are judged by distance."], "members": [{"member": "a point 0.1 Å from the highest W atom", "note": "In r²SCAN: The H is reflected, and keeps 4.52 eV (90.3% of its energy). Nothing else leaves within 87 fs. No bond is left broken or new. Its own record lists a doubt.", "r²SCAN": 90.3}, {"member": "point 1 of an evenly scattered sequence", "note": "In r²SCAN: The H is reflected, and keeps 4.68 eV (93.6% of its energy). Nothing else leaves within 96 fs. No bond is left broken or new.", "r²SCAN": 93.6}]}, {"quantity": "the projectile's greatest depth beneath the host's highest atom, in Å", "methods_and_checks": ["Each value is from one trajectory of a neutral atom into a slab at rest, by Born–Oppenheimer dynamics in VASP in the functional that is named. It hasn't been checked against measurements."], "members": [{"member": "a point 0.1 Å from the highest W atom", "note": "Its own record lists a doubt.", "r²SCAN": 0.41}, {"member": "point 1 of an evenly scattered sequence", "r²SCAN": -0.77}]}, {"quantity": "the greatest kinetic energy of any of the slab's atoms, in eV", "methods_and_checks": ["Each value is from one trajectory of a neutral atom into a slab at rest, by Born–Oppenheimer dynamics in VASP in the functional that is named. It hasn't been checked against measurements."], "members": [{"member": "a point 0.1 Å from the highest W atom", "note": "Its own record lists a doubt.", "r²SCAN": 0.11}, {"member": "point 1 of an evenly scattered sequence", "r²SCAN": 0.31}]}, {"quantity": "the potential energy at the step with the greatest force on the projectile, in eV", "methods_and_checks": ["Single points in VASP on structures from one r²SCAN trajectory for each member, counted from the slab at rest and the projectile far away. All the methods share those structures, and what an impact leaves is partly chance, so their agreement doesn't make a jump between members a trend. No such energy has been checked against a measurement."], "members": [{"member": "a point 0.1 Å from the highest W atom", "note": "Its own record lists a doubt.", "r²SCAN": 4.95, "r²SCAN+rVV10": 4.92, "PBEsol": 4.74, "RPBE": 5.22}, {"member": "point 1 of an evenly scattered sequence", "r²SCAN": 3.53, "r²SCAN+rVV10": 3.5, "PBEsol": 3.48, "RPBE": 3.75}], "agreement": {"margin": 0.2, "all methods": {"on_each_member's_sign": {"agree": 2, "disagree": 0}, "on_each_pair's_order": {"agree": 1, "disagree": 0}}, "r²SCAN+rVV10 against r²SCAN": {"on_each_member's_sign": {"agree": 2, "disagree": 0}, "on_each_pair's_order": {"agree": 1, "disagree": 0}, "mean_difference": -0.03, "mean_absolute_difference_as_percent_of_the_mean_size": 0.7, "mean_absolute_difference_in_changes_between_members_as_percent_of_their_mean_size": 0.0}, "PBEsol against r²SCAN": {"on_each_member's_sign": {"agree": 2, "disagree": 0}, "on_each_pair's_order": {"agree": 1, "disagree": 0}, "mean_difference": -0.13, "mean_absolute_difference_as_percent_of_the_mean_size": 3.1, "mean_absolute_difference_in_changes_between_members_as_percent_of_their_mean_size": 11.3}, "RPBE against r²SCAN": {"on_each_member's_sign": {"agree": 2, "disagree": 0}, "on_each_pair's_order": {"agree": 1, "disagree": 0}, "mean_difference": 0.245, "mean_absolute_difference_as_percent_of_the_mean_size": 5.8, "mean_absolute_difference_in_changes_between_members_as_percent_of_their_mean_size": 3.5}}}]}